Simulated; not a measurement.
{"formula": "Lu4CoCl5", "space_group": "C2/m", "property": "magnetic ground state among collinear orders", "method": {"name": "r²SCAN+rVV10", "program": "dft", "known_error": "On oxides and halides that come out as metals without a U in our tests, it told rightly whether a magnet has a net moment or is an antiferromagnet in 25 of 44, and gave moments to 32 of 38 that have no magnetic order. Its competing phases and elements may have used any of our builds. Put on one zero, their energies agreed within 0.13 meV per atom in nine of ten, but about one magnetic run in fifty ended in another state."}, "caution": "Some of these results are doubtful; see the notes after them.", "values": {"magnetic_order": "none", "kind_of_order_is_decided_in_this_method": true, "net_moment_μB_per_formula_unit": 0.0}, "structure": {"cell": {"a": 17.456, "b": 3.661, "c": 7.816, "beta": 103.61}, "sites": [["Lu", "4i", 0.15, 0, 0.0822], ["Lu", "4i", 0.4965, 0, 0.7807], ["Co", "2a", 0, 0, 0], ["Cl", "2c", 0, 0, 0.5], ["Cl", "4i", 0.3265, 0, 0.6629], ["Cl", "4i", 0.3199, 0, 0.1537]], "relaxed_in": "r²SCAN+rVV10", "starting_structure": "a guess, made by putting other elements into a known structure and scaling its cell"}, "ground_state": {"method": "r²SCAN+rVV10", "program": "dft", "energy_above_hull_meV_per_atom": 34}, "notes_on_the_results": {"notes": ["No lower state came from starting with parallel or opposed spins.", "The ground state's bands, in r²SCAN+rVV10, touch or overlap only slightly, and that functional can close a real gap."]}}